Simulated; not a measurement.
{"series": "On MgF₂(110), one Mg atom takes one N₂H₄ after another", "what_changes": "their number", "about": "These values are gathered from the members' own records, and the series may have further members that aren't given here. A pair of members is compared in the methods that have both. The methods disagree on it if two put it in opposite orders, each by more than any stated margin, and it's otherwise too close to tell if one is within that margin. Signs are counted likewise. A percentage is null where the mean size is within the margin. Agreement between methods doesn't show that they're right.", "quantities": [{"quantity": "the energy of the whole removal from this site, in eV", "methods_and_checks": ["A model of a step in thermal atomic layer etching. Materials and reagents are varied systematically, so this pair needn't be a known or workable etch. Each value is the energy of its equation's right side less the left, so a large positive one is a very unfavourable step. What isn't in square brackets is a gas. Each gas is the one written molecule, though some would condense or form dimers, as those of Al and Ga do strongly. Plane-wave PAW DFT, with no zero-point terms. Learned potentials proposed the structures, r²SCAN+rVV10 converged them, and any other method is a single point on those. RPBE has no dispersion term, so can put a state that dispersion binds, as it does a large adsorbed molecule, far too high. This sort of step hasn't been checked against measurements on surfaces. With two or more ligands on the atom, one search alone can miss a far lower form. "], "members": [{"member": "1", "note": "[surface] + N₂H₄ → [vacancy] + MgF₂(N₂H₄). In r²SCAN+rVV10 the vacancy can heal by 1.0 eV.", "r²SCAN+rVV10": 4.8, "HSE06-D3(BJ)": 4.6, "rev-vdW-DF2": 4.15, "RPBE": 3.29, "ωB97M-V": 4.62}, {"member": "2", "note": "[surface] + 2 N₂H₄ → [vacancy] + MgF₂(N₂H₄)₂. In r²SCAN+rVV10 the vacancy can heal by 1.0 eV.", "r²SCAN+rVV10": 3.49, "HSE06-D3(BJ)": 3.38, "rev-vdW-DF2": 2.98, "RPBE": 2.43, "ωB97M-V": 3.38}], "agreement": {"margin": 0.03, "all methods but RPBE": {"on_each_member's_sign": {"agree": 2, "disagree": 0}, "on_each_pair's_order": {"agree": 1, "disagree": 0}}, "all methods": {"on_each_member's_sign": {"agree": 2, "disagree": 0}, "on_each_pair's_order": {"agree": 1, "disagree": 0}}, "HSE06-D3(BJ) against r²SCAN+rVV10": {"on_each_member's_sign": {"agree": 2, "disagree": 0}, "on_each_pair's_order": {"agree": 1, "disagree": 0}, "mean_difference": -0.155, "mean_absolute_difference_as_percent_of_the_mean_size": 3.7, "mean_absolute_difference_in_changes_between_members_as_percent_of_their_mean_size": 6.9}, "rev-vdW-DF2 against r²SCAN+rVV10": {"on_each_member's_sign": {"agree": 2, "disagree": 0}, "on_each_pair's_order": {"agree": 1, "disagree": 0}, "mean_difference": -0.58, "mean_absolute_difference_as_percent_of_the_mean_size": 14.0, "mean_absolute_difference_in_changes_between_members_as_percent_of_their_mean_size": 10.7}, "ωB97M-V against r²SCAN+rVV10": {"on_each_member's_sign": {"agree": 2, "disagree": 0}, "on_each_pair's_order": {"agree": 1, "disagree": 0}, "mean_difference": -0.145, "mean_absolute_difference_as_percent_of_the_mean_size": 3.5, "mean_absolute_difference_in_changes_between_members_as_percent_of_their_mean_size": 5.3}, "RPBE against r²SCAN+rVV10": {"on_each_member's_sign": {"agree": 2, "disagree": 0}, "on_each_pair's_order": {"agree": 1, "disagree": 0}, "mean_difference": -1.28, "mean_absolute_difference_as_percent_of_the_mean_size": 31.0, "mean_absolute_difference_in_changes_between_members_as_percent_of_their_mean_size": 34.4}}}, {"quantity": "the energy of the whole removal from the bulk crystal, in eV", "methods_and_checks": ["A model of a step in thermal atomic layer etching. Materials and reagents are varied systematically, so this pair needn't be a known or workable etch. Each value is the energy of its equation's right side less the left, so a large positive one is a very unfavourable step. What isn't in square brackets is a gas. Each gas is the one written molecule, though some would condense or form dimers, as those of Al and Ga do strongly. Plane-wave PAW DFT, with no zero-point terms. Learned potentials proposed the structures, r²SCAN+rVV10 converged them, and any other method is a single point on those. RPBE has no dispersion term, so can put a state that dispersion binds, as it does a large adsorbed molecule, far too high. This sort of step hasn't been checked against measurements on surfaces. With two or more ligands on the atom, one search alone can miss a far lower form. "], "members": [{"member": "1", "note": "[Mg's share of the crystal] + N₂H₄ → MgF₂(N₂H₄).", "r²SCAN+rVV10": 2.97, "HSE06-D3(BJ)": 2.89, "rev-vdW-DF2": 2.55, "RPBE": 1.96, "ωB97M-V": 2.85}, {"member": "2", "note": "[Mg's share of the crystal] + 2 N₂H₄ → MgF₂(N₂H₄)₂.", "r²SCAN+rVV10": 1.66, "HSE06-D3(BJ)": 1.67, "rev-vdW-DF2": 1.37, "RPBE": 1.1, "ωB97M-V": 1.61}], "agreement": {"margin": 0.03, "all methods but RPBE": {"on_each_member's_sign": {"agree": 2, "disagree": 0}, "on_each_pair's_order": {"agree": 1, "disagree": 0}}, "all methods": {"on_each_member's_sign": {"agree": 2, "disagree": 0}, "on_each_pair's_order": {"agree": 1, "disagree": 0}}, "HSE06-D3(BJ) against r²SCAN+rVV10": {"on_each_member's_sign": {"agree": 2, "disagree": 0}, "on_each_pair's_order": {"agree": 1, "disagree": 0}, "mean_difference": -0.035, "mean_absolute_difference_as_percent_of_the_mean_size": 1.9, "mean_absolute_difference_in_changes_between_members_as_percent_of_their_mean_size": 6.9}, "rev-vdW-DF2 against r²SCAN+rVV10": {"on_each_member's_sign": {"agree": 2, "disagree": 0}, "on_each_pair's_order": {"agree": 1, "disagree": 0}, "mean_difference": -0.355, "mean_absolute_difference_as_percent_of_the_mean_size": 15.3, "mean_absolute_difference_in_changes_between_members_as_percent_of_their_mean_size": 9.9}, "ωB97M-V against r²SCAN+rVV10": {"on_each_member's_sign": {"agree": 2, "disagree": 0}, "on_each_pair's_order": {"agree": 1, "disagree": 0}, "mean_difference": -0.085, "mean_absolute_difference_as_percent_of_the_mean_size": 3.7, "mean_absolute_difference_in_changes_between_members_as_percent_of_their_mean_size": 5.3}, "RPBE against r²SCAN+rVV10": {"on_each_member's_sign": {"agree": 2, "disagree": 0}, "on_each_pair's_order": {"agree": 1, "disagree": 0}, "mean_difference": -0.785, "mean_absolute_difference_as_percent_of_the_mean_size": 33.9, "mean_absolute_difference_in_changes_between_members_as_percent_of_their_mean_size": 34.4}}}]}